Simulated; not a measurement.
{"formula": "TiNiIr", "space_group": "P6_3/mmc", "property": "orbital make-up of the electronic states", "method": {"name": "r²SCAN, with Löwdin's projections of the states", "program": "our DFT code", "known_error": "In our tests on 61 crystals, our DFT code and VASP agreed within 0.05 eV on a centre and 1 point on a share nine times in ten, but another choice of orbitals often changes a share by 10 to 60% of itself, and typically moves a centre by 0.1 eV, or by 0.3 for an early metal's d and 0.7 for a metal's p."}, "notes": ["Our DFT code projects the states on free atoms' orbitals, made orthogonal by Löwdin's method, and our own script averages over energy, so counts and shares are approximate.", "A shell's centre is the mean energy of the middle 80% of its filled states, over all its element's atoms, and its marks are the means around their 10% and 90% points. Its count includes its share of the bonds, so a formally empty shell has one too.", "Energies are from the Fermi level, and states are counted down to −12 eV, or −17 for Ti 3d. A shell may have gaps between its marks, so its centre is a mean and needn't be a level. Weight in a distant band can pull a mark far out, and the centre too.", "Densities of states are of both spins, and are converged to about 5%, except beside narrow peaks and in dips. Those at the Fermi level are averaged over about 0.1 eV, so beside a steep edge they take in its tail.", "The rest of the states lies in shells that aren't named, such as most elements' outer s, or in no orbital, as between the atoms. Most metals' empty p shells aren't projected on, so their neighbours' counts and shares take in part of that weight.", "These states are calculated without spin–orbit coupling, which would split Ir 5d."], "structure": {"cell": {"a": 4.145, "c": 5.309}, "sites": [["Ti", "2c", "1/3", "2/3", 0.25], ["Ni", "2d", "1/3", "2/3", 0.75], ["Ir", "2a", 0, 0, 0]], "relaxed_in": "r²SCAN", "starting_structure": "a guess, made by putting other elements into another crystal's structure, and relaxing or resizing it with learned potentials"}, "values": {"filled_shells": {"Ti 3d": {"electrons_per_atom": 2.9, "centre_eV": -2.76, "lower_mark_eV": -5.3, "upper_mark_eV": -0.7}, "Ni 3d": {"electrons_per_atom": 8.8, "centre_eV": -2.26, "lower_mark_eV": -4.1, "upper_mark_eV": -1.1}, "Ir 5d": {"electrons_per_atom": 8.0, "centre_eV": -3.48, "lower_mark_eV": -5.4, "upper_mark_eV": -1.2}}, "states_at_the_fermi_level_per_eV_per_atom": 0.6, "mean_states_per_eV_per_atom_in_ranges_from_the_fermi_level": {"−1.5 to 0 eV": 0.89, "−0.3 to 0 eV": 0.6, "0 to 0.3 eV": 0.53, "0 to 1.5 eV": 0.8}, "shares_at_the_fermi_level_percent": {"Ir 5d": 33, "Ni 3d": 33, "Ti 3d": 21, "the rest": 13}, "states_at_the_fermi_level_per_eV_per_atom_of_its_element": {"Ti 3d": 0.38, "Ni 3d": 0.59, "Ir 5d": 0.59}}, "ground_state": {"method": "r²SCAN", "program": "our DFT code", "energy_above_hull_meV_per_atom": 0, "magnetic_order": "none"}, "notes_on_the_results": {"notes": ["Within 1.5 eV of the Fermi level the density of states, per eV and atom and averaged over about 0.1 eV, is highest (2.54) at +1.25 eV. It stays above half of that from +1.12 to +1.48 eV. Within 1.5 eV of the Fermi level it is lowest (0.26) at +0.90 eV."]}, "run_times": {"this_property": ["Our DFT code, r²SCAN single point with density of states (6 atoms, 700 k-points, 4,212-point k-mesh for the density of states): 26 s on 4 vCPUs (AMD EPYC)."]}}